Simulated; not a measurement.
{"film": "amorphous In–Ga oxide (In:Ga = 3:1)", "defect": "one added O", "series": "Added O atoms in amorphous In–Ga oxide (In:Ga = 3:1), from site to site", "method": "Plane-wave PAW DFT in our DFT code, at the one k-point (¼, ¼, ¼) and at the film's own fixed lattice. r²SCAN found the structures, with the middle of a smooth cutoff at 330 eV in the searches and then at 540 eV. HSE06, DD-PBE0 and HISS are single points at those structures, at 510 eV. DD-PBE0 has 1/ε∞ = 0.255 of exact exchange, by the film's calculated ε∞, and HISS is a double range-separated hybrid. An even number of electrons was relaxed without spin, and then tested for a lower magnetic state in r²SCAN, but in the hybrids only at a peroxide's saddles with a narrow gap. \"HSE06, relaxed\" is no single point, but has each structure converged again in HSE06. At each charge DFT relaxed starting structures about the site. Where a first round of those gave a form of the wanted sort, with an even number of electrons, a learned potential proposed more. The lowest form of that sort was taken, which needn't be the lowest in the cell. Where hops were searched, it then settled, step by step, into any lower minimum that it reaches with its charge kept, either over less than 0.2 eV or, if that minimum is no hop away, by a way no higher than its lowest hop. The film wasn't annealed about it. At −2 the added O is an oxide ion like the rest, and is taken to be the one that is left over when all O are matched to the perfect film's sites by the least movement. At 0 two O are bonded, as a peroxide. The first starts lay within about 3.5 Å of the chosen O, and were followed wherever they relaxed to. The charge −1, which has one hole within 4.2 Å of the added O, was searched from their forms. A single hole counts as trapped if two atoms have at least 0.45 of its spin in r²SCAN, by Hirshfeld's moments. r²SCAN tends to spread a hole, and to distort the film too little about it. It may find none where a hybrid would, and the hybrids' single points may bind one too weakly. That, or a missed form, would make the correlation energy U too low. So a hole was also relaxed in HSE06 directly, with the metals pushed back from one O near the defect, and the spin set there. It began from r²SCAN's lowest minimum, or from the form with no hole, and r²SCAN's starts may include its result. In \"HSE06, relaxed\", levels and comparisons between sites take the lower of the two forms, unless that hole went over 4.2 Å away. Where it's over 0.1 eV the lower, those comparisons leave out the other methods' values that involve this charge, as a film's means always do. They leave out those values in every method where HSE06's hole didn't stay at the defect, and r²SCAN's lies over 0.2 eV above one that spread or went elsewhere. A hop moves the defect by over 1.5 Å, or changes which anions are bonded to each other. It keeps its charge all the way, and in r²SCAN has a barrier back of at least 0.15 eV. Ways on which the charge leaves for a band weren't aimed at, and don't count. An oxide ion often moves by pushing on the next, so any O within 3 Å of it may make that move. But where the spare's own place moves no more than 1.5 Å, it's called a rearrangement, and isn't ranked among the ion's hops. A peroxide's paths were searched without spin, so a lower one on which its two holes part would be missed. A hop's barrier is r²SCAN's highest saddle over the start, with no zero-point energy or correction for images. Where it has several, those within 0.1 eV of that one were tested too, and some lower ones, as where its prefactor is large. So was every saddle at which a peroxide's bond is over 1.6 Å long, or shared with a third O, as the hybrids raise those. Its rate adds the waiting time over any of them that lengthens the wait by a quarter or more in some method. An untested one may still be the slowest. A rate is along that one way, and counts no time in any minimum but the start. A hop's end may fall further. A single hop may be undone, so these aren't the activation energies of diffusion. Climbing-image nudged elastic bands (NEBs) ran towards the likeliest neighbouring minima. A saddle was sought at each hump, and any that converged was relaxed down both sides, until saddles, or NEBs with no hump, joined the two ends, or a few rounds had run. The lowest hops found are given, with each sort of end in turn. Rates are from harmonic transition-state theory with quantum modes and no thermal expansion, times Skodje and Truhlar's tunnelling factor for a parabolic barrier. A prefactor is one saddle's rate divided by exp(−barrier/kT), so it includes the zero-point energy, which the barrier leaves out. Every method's rate has r²SCAN's prefactor, in which any other mode within 15 cm⁻¹ of zero counts as 15. The modes are the whole cell's, at the lower cutoff. Structures and charges are r²SCAN's. A way that was still unjoined after a few rounds of NEBs was dropped, unless those put it under every joined hop, in which case more were run. In, Ga and Zn count as bonded to O, F or N within 2.65, 2.35 and 2.5 Å, and to Cl within 0.35 more. Two anions are bonded within 2.1 Å, or 2.3 with Cl. A metal's count of O leaves out an added O₂. Its bond to O is broken or made if it passes that length by 0.15 Å on both sides.", "film's_making": "The film is modelled by 8 cubic, periodic and stoichiometric cells of 180 atoms, with no surface and no hydrogen of their own. A learned potential cooled each from a melt, at 10 K/ps from 1,900 to 700 K, at no pressure. r²SCAN relaxed the cells to zero pressure, though a cube keeps a shear stress of about 1 GPa, and aged them: it put a vacancy (neutral, and +2) or a proton at each O, or a hydride beside each metal atom, relaxed, undid that and relaxed again, and kept any form that was over 0.04 eV lower with no O–O or metal–metal bond. A wider search can still find lower ones. A sputtered or ALD film isn't made so, and its structure may differ.", "known_errors": "At 14 sites of seven such defects in two compositions, r²SCAN's search was repeated with about twice the starts and paths. Two, of F and Cl in an O's place, found lower starts and hadn't ended. Of the others' 14 lowest barriers, eight stayed within 0.05 eV, and six fell, by 3 to 23%, so a lower hop is often missed. Converged again in cells four times as large, in r²SCAN at the lower cutoff, 13 barriers moved by 0.06 eV (root mean square; 4% of their mean), and one of them by about 20%. Another, which moves 26 atoms, didn't converge there. At the same structures, 94 r²SCAN barriers, none of them O₂'s, differed in VASP by 0.05 eV (root mean square; 4% of their mean), and the oxide ion's by 9%. Against the RPA at the same structures, 131 barriers of F, Cl, N₂ and the oxide ion differed by 8% in r²SCAN, 4% in HSE06, 5% in DD-PBE0 and 14% in HISS (root mean squares, over their mean of 1.3 eV). But 31 of a peroxide were on average 5% under the RPA's in r²SCAN, and 28% over it in HSE06, 33% in DD-PBE0 and 55% in HISS. These defects' prefactors weren't tested, and nor was the harmonic approximation.", "lab_check": "We know of no measured barrier or rate that is surely this defect's, so these values are unchecked.", "cell": {"atoms": "In54 Ga18 O108", "side_Å": 13.21, "film's_density_g/cm³": 6.51}, "site": "cell 5, site 89, an O that was chosen at random, apart from its cell's others", "charges": [{"charge": "−2", "start": {"it_is": "an oxide ion", "its_anions": [{"atom": "O", "its_metals_(and_how_many_O_each_has)": "In at 2.10 Å (5 O), In at 2.17 Å (6 O), In at 2.21 Å (7 O), In at 2.31 Å (5 O)", "Bader_charge_e": -1.3}]}, "other_charges'_lowest_forms,_with_electrons_at_the_conduction_edge": {"0": {"away_Å": 3.3, "over_this_start,_with_that_move_but_no_barrier_eV": {"r²SCAN": 0.99, "HSE06": 1.12, "DD-PBE0": 1.77, "HISS": 1.94, "HSE06, relaxed": 1.19}}, "−1": {"away_Å": 3.3, "over_this_start,_with_that_move_but_no_barrier_eV": {"r²SCAN": 0.78, "HSE06": 1.04, "DD-PBE0": 1.36, "HISS": 1.42, "HSE06, relaxed": 1.09}}}, "search": "43 relaxations at neighbouring places, 38 NEBs and 42 saddles, some of which may be the same", "hops": [{"hop": "the spare oxide ion moves on", "the_spare's_place_moves,_whichever_O_takes_it,_by_Å": 2.97, "saddles_on_the_way": 1, "film's_change": {"furthest_move": "O by 2.48 Å", "move_over_0.5_Å": "2 O", "bonds_broken": "2 In–O", "bonds_made": "4 In–O"}, "saddle": {"its_unstable_mode_moves_most": "O", "moving_O's_metals": "In at 1.99 Å (5 O), In at 2.04 Å (5 O), In at 2.36 Å (6 O), In at 2.53 Å (6 O)", "atoms_within_3.5_Å_of_the_moving_O_xyz": "O 0.00 0.00 0.00; In -1.17 1.21 -1.07; In 0.29 -0.12 2.02; In 0.24 -2.18 -0.86; O 1.43 -1.72 0.83; In 2.18 0.34 -1.22; O 1.02 -0.97 -2.40; O 0.71 1.91 -1.91; O -1.89 -0.22 -2.44; O -2.26 2.06 0.50; O 2.24 0.38 2.59; O -0.53 1.65 3.00", "imaginary_wavenumber_cm⁻¹": 73}, "end": {"it_is": "an oxide ion", "its_anions": [{"atom": "O", "its_metals_(and_how_many_O_each_has)": "In at 2.06 Å (5 O), In at 2.08 Å (5 O), In at 2.19 Å (6 O)", "Bader_charge_e": -1.29}]}, "end_over_the_start_eV": {"r²SCAN": 0.23, "HSE06": 0.2, "DD-PBE0": 0.2, "HISS": 0.13, "HSE06, relaxed": 0.2}, "barrier_eV": {"r²SCAN": 0.56, "HSE06": 0.54, "DD-PBE0": 0.54, "HISS": 0.51, "HSE06, relaxed": 0.54}, "barrier's_range_across_methods": {"eV": 0.05, "percent_of_their_mean": 10}, "zero-point_change_eV": -0.01, "rates": {"100 °C": {"prefactor_THz": 8.6, "log10_of_the_rate_per_second": {"r²SCAN": 5.4, "HSE06": 5.6, "DD-PBE0": 5.7, "HISS": 6.1, "HSE06, relaxed": 5.7}, "range_in_decades": 0.7}, "250 °C": {"prefactor_THz": 8.9, "log10_of_the_rate_per_second": {"r²SCAN": 7.6, "HSE06": 7.8, "DD-PBE0": 7.8, "HISS": 8.1, "HSE06, relaxed": 7.8}, "range_in_decades": 0.5}, "400 °C": {"prefactor_THz": 9.1, "log10_of_the_rate_per_second": {"r²SCAN": 8.8, "HSE06": 8.9, "DD-PBE0": 8.9, "HISS": 9.2, "HSE06, relaxed": 8.9}, "range_in_decades": 0.4}}}, {"hop": "the spare oxide ion moves on", "the_spare's_place_moves,_whichever_O_takes_it,_by_Å": 8.78, "saddles_on_the_way": 1, "film's_change": {"furthest_move": "O by 2.10 Å", "move_over_0.5_Å": "10 O and 1 Ga", "bonds_broken": "11 In–O and 1 Ga–O", "bonds_made": "7 In–O and 2 Ga–O"}, "saddle": {"its_unstable_mode_moves_most": "O", "moving_O's_metals": "In at 2.10 Å (6 O), In at 2.13 Å (6 O), In at 2.29 Å (5 O)", "atoms_within_3.5_Å_of_the_moving_O_xyz": "O 0.00 0.00 0.00; In 0.55 0.47 1.97; In -1.67 0.17 -1.30; In 0.86 -1.85 -1.04; O -0.02 -0.78 -2.57; O 0.52 -2.66 0.75; O 2.54 0.69 1.06; O -0.53 2.53 1.20; In -1.55 -2.07 1.25; In 0.70 2.73 -0.59; O -2.11 -1.89 -0.72; O -0.58 1.88 -2.30; O -2.59 -0.30 1.60; O 2.07 1.66 -1.97; Ga 0.65 0.83 -3.29", "imaginary_wavenumber_cm⁻¹": 92}, "end": {"it_is": "an oxide ion", "its_anions": [{"atom": "O", "its_metals_(and_how_many_O_each_has)": "Ga at 1.85 Å (4 O), Ga at 2.06 Å (6 O), In at 2.07 Å (5 O)", "Bader_charge_e": -1.31}]}, "end_over_the_start_eV": {"r²SCAN": 0.2, "HSE06": 0.12, "DD-PBE0": 0.12, "HISS": 0.08, "HSE06, relaxed": 0.12}, "barrier_eV": {"r²SCAN": 1.01, "HSE06": 1.09, "DD-PBE0": 1.1, "HISS": 1.26, "HSE06, relaxed": 1.08}, "barrier's_range_across_methods": {"eV": 0.25, "percent_of_their_mean": 22}, "zero-point_change_eV": -0.07, "rates": {"100 °C": {"prefactor_THz": 670.0, "log10_of_the_rate_per_second": {"r²SCAN": 1.2, "HSE06": 0.1, "DD-PBE0": 0.0, "HISS": -2.2, "HSE06, relaxed": 0.2}, "range_in_decades": 3.3}, "250 °C": {"prefactor_THz": 540.0, "log10_of_the_rate_per_second": {"r²SCAN": 5.0, "HSE06": 4.2, "DD-PBE0": 4.2, "HISS": 2.6, "HSE06, relaxed": 4.3}, "range_in_decades": 2.4}, "400 °C": {"prefactor_THz": 490.0, "log10_of_the_rate_per_second": {"r²SCAN": 7.1, "HSE06": 6.5, "DD-PBE0": 6.5, "HISS": 5.3, "HSE06, relaxed": 6.6}, "range_in_decades": 1.9}}}], "barriers_of_the_other_hops_that_were_found,_in_r²SCAN_at_the_lower_cutoff_eV": [1.02, 1.16, 1.19, 1.45, 1.98], "notes": ["While its hops were searched, it settled 0.17 eV under the first search's lowest form, in r²SCAN, and they start from there."]}, {"charge": "0", "start": {"it_is": "a peroxide ion", "bonds": ["O–O at 1.460 Å"], "its_anions": [{"atom": "O", "its_metals_(and_how_many_O_each_has)": "In at 2.09 Å (5 O), In at 2.23 Å (6 O)", "Bader_charge_e": -0.7}, {"atom": "O", "its_metals_(and_how_many_O_each_has)": "In at 2.20 Å (6 O), In at 2.22 Å (6 O)", "Bader_charge_e": -0.7}]}, "other_charges'_lowest_forms,_with_electrons_at_the_conduction_edge": {"−1": {"away_Å": 2.1, "over_this_start,_with_that_move_but_no_barrier_eV": {"r²SCAN": -0.22, "HSE06": -0.08, "DD-PBE0": -0.41, "HISS": -0.52, "HSE06, relaxed": -0.11}}, "−2": {"away_Å": 3.3, "over_this_start,_with_that_move_but_no_barrier_eV": {"r²SCAN": -0.99, "HSE06": -1.12, "DD-PBE0": -1.77, "HISS": -1.94, "HSE06, relaxed": -1.19}}}, "search": "36 relaxations at neighbouring places, 15 NEBs and 23 saddles, some of which may be the same", "hops": [{"hop": "the O–O bond passes to another pair of O", "saddles_on_the_way": 3, "film's_change": {"furthest_move": "O by 2.85 Å", "move_over_0.5_Å": "3 O and 1 In", "bonds_broken": "2 In–O", "bonds_made": "4 In–O"}, "saddle": {"its_unstable_mode_moves_most": "O", "bonds": ["O–O at 1.948 Å", "O–O at 1.943 Å"], "its_anions": [{"atom": "O", "its_metals_(and_how_many_O_each_has)": "In at 2.09 Å (6 O), In at 2.15 Å (5 O), In at 2.16 Å (6 O)", "Bader_charge_e": -1.05}, {"atom": "O", "its_metals_(and_how_many_O_each_has)": "In at 2.20 Å (6 O), In at 2.49 Å (6 O), In at 2.63 Å (6 O)", "Bader_charge_e": -0.66}, {"atom": "O", "its_metals_(and_how_many_O_each_has)": "In at 2.14 Å (6 O), In at 2.20 Å (5 O), In at 2.36 Å (6 O)", "Bader_charge_e": -1.05}], "moving_O's_metals": "In at 2.20 Å (6 O), In at 2.49 Å (6 O), In at 2.63 Å (6 O)", "atoms_within_3.5_Å_of_the_moving_O_xyz": "O 0.00 0.00 0.00; O 1.38 1.36 -0.16; O -1.51 -1.24 0.03; In 0.95 -0.73 -1.85; In -1.11 -0.86 2.05; O -0.80 0.84 -2.31; In -0.29 2.42 -0.98; In -2.58 0.18 -1.18; O 0.63 -0.02 2.79; O 2.50 -1.51 -0.65; In 1.73 1.47 2.00; O 0.47 -2.46 2.04; O -0.37 -2.08 -2.76", "imaginary_wavenumber_cm⁻¹": 322}, "end": {"it_is": "a peroxide ion", "bonds": ["O–O at 1.533 Å"], "its_anions": [{"atom": "O", "its_metals_(and_how_many_O_each_has)": "In at 2.16 Å (6 O), In at 2.18 Å (6 O), In at 2.41 Å (6 O)", "Bader_charge_e": -0.74}, {"atom": "O", "its_metals_(and_how_many_O_each_has)": "In at 2.28 Å (6 O), In at 2.32 Å (6 O), In at 2.36 Å (7 O)", "Bader_charge_e": -0.74}]}, "end_over_the_start_eV": {"r²SCAN": 0.35, "HSE06": 0.47, "DD-PBE0": 0.47, "HISS": 0.58, "HSE06, relaxed": 0.45}, "barrier_eV": {"r²SCAN": 1.07, "HSE06": 1.52, "DD-PBE0": 1.55, "HISS": 1.93, "HSE06, relaxed": 1.51}, "barrier's_range_across_methods": {"eV": 0.86, "percent_of_their_mean": 57}, "zero-point_change_eV": -0.06, "rates": {"100 °C": {"prefactor_THz": 23.0, "log10_of_the_rate_per_second": {"r²SCAN": -1.1, "HSE06": -7.2, "DD-PBE0": -7.5, "HISS": -12.7, "HSE06, relaxed": -7.0}, "range_in_decades": 11.6}, "250 °C": {"prefactor_THz": 17.0, "log10_of_the_rate_per_second": {"r²SCAN": 2.9, "HSE06": -1.4, "DD-PBE0": -1.7, "HISS": -5.4, "HSE06, relaxed": -1.3}, "range_in_decades": 8.3}, "400 °C": {"prefactor_THz": 14.0, "log10_of_the_rate_per_second": {"r²SCAN": 5.2, "HSE06": 1.8, "DD-PBE0": 1.6, "HISS": -1.3, "HSE06, relaxed": 1.9}, "range_in_decades": 6.5}}}], "barriers_of_the_other_hops_that_were_found,_in_r²SCAN_at_the_lower_cutoff_eV": [1.15, 1.17, 1.46, 1.62, 1.89, 2.23, 2.46], "notes": ["In r²SCAN, HSE06, DD-PBE0, HISS and relaxed HSE06, another charge's lowest form lies under the top of every hop that was found, so it may sooner change its charge in a film that has free electrons. Doing so in place may take more."]}], "note_on_the_runs": "A run of rough relaxations has up to four, with the time of all and the steps of the longest.", "run_times": ["rough r²SCAN relaxations of a search, in our DFT code, 21 runs (181 atoms): 463 to 2,897 s each on 4 vCPUs (AMD EPYC, Intel Xeon).", "rough r²SCAN bands, with their saddles and descents, in our DFT code, 53 runs (181 atoms): 272 to 8,274 s each on 4 vCPUs (AMD EPYC, AMD EPYC 9755, Intel Xeon).", "r²SCAN saddle search and single point, in our DFT code, 3 runs (181 atoms): 255 to 665 s each on 8 vCPUs (AMD EPYC, Intel Xeon).", "single points in HSE06, DD-PBE0, HISS, with the search for lower states, in our DFT code, 6 runs (181 atoms): 40 to 58 s each on one H100.", "HSE06 saddle search and single point, in our DFT code, 3 runs (181 atoms): 32 to 39 s each on one H100.", "r²SCAN relaxation and single point, in our DFT code, 3 runs (181 atoms): 265 to 493 s each on 8 vCPUs (AMD EPYC, AMD EPYC 9755, Intel Xeon).", "HSE06 relaxation and single point, in our DFT code, 3 runs (181 atoms): 22 to 27 s each on one H100.", "the whole cell's rough r²SCAN force constants, by finite differences, in our DFT code, 5 runs (181 atoms): 200 to 230 s each on one H100."]}